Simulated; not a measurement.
{"material": "P4₁2₁2 MgAs₄(100) on P4/nmm SnO(001)", "family": "junctions of semiconductors and insulators", "design": {"substrate": "SnO", "film": "MgAs4", "fit": 1}, "method": "One abrupt interface between two stoichiometric slabs in vacuum, at 0 K, with the film strained to the substrate. Indices are on the axes of each space group's standard setting. Each crystal was relaxed beforehand in r²SCAN+rVV10 in VASP. The learned potential PET-MAD ranked its faces and endings, and with D3 chose the arrangement, and but for magnetic metals and some other magnets set the film's thinning and inner displacements and each slab's far face, which DFT holds as they are. r²SCAN+rVV10 in our DFT code (PAW, 480 eV, dipole correction) relaxed up to 6 Å on each side of the interface, and the same atoms of each slab alone, for up to three pairs of endings. The values are those of the pair with the highest work of separation less the cost of its two cuts, which is the potential's less what the bare slabs gain in DFT. Band edges are those of the unstrained bulk crystals in HSE06, plus any spin–orbit shift from r²SCAN in VASP, lined up by the atoms' potentials in each slab's middle, and followed to the interface along any field there.", "check_against_measurements": {"summary": "The valence offsets were compared with published measurements on 103 pairs, whatever face was measured, and the conduction offsets on 40, many of them derived from measured gaps. They were 0.91 and 0.93 eV off (root mean square). Half of the valence offsets were within 0.38 eV, but 19 missed by over 1 eV, and the worst by 3.9 eV. Sorted afterwards, those with a face that is said to be made neutral by a partly filled plane, or with a warning of a field, did no better than predicting no change, and those with a gap of over 6 eV were about 1.2 eV off. The work and the dipole are unchecked. About a fifth of the library was added after this comparison: most of its magnets, ordered alloys and semimetals, every crystal of over 24 atoms, and those with Pr, Nd or a noble gas.", "properties": {"valence offset": {"bar": "missed, with a mean error in a change of 0.92 eV, against a bar of 0.35 and 1.76 for predicting no change", "least_change_taken_as_resolved": "0.95 eV"}, "conduction offset": {"bar": "missed, with a mean error in a change of 0.70 eV, against a bar of 0.35 and 1.42 for predicting no change", "least_change_taken_as_resolved": "0.95 eV"}}}, "warnings": ["Nothing tests how far the two crystals would react in time, or whether this interface could be grown. Other faces, endings or oxygen contents can give very different values."], "caution": "Some of these results are doubtful; see the notes after them.", "substrate": {"formula": "SnO", "space_group": "P4/nmm", "lattice_lengths_A": [3.797, 3.797, 4.771], "face": "(001)", "cells_in_the_ending": 1, "outer_planes_before_relaxing": "Sn, O₂ at 1.2 Å, Sn at 2.3 Å", "on_the_relaxed_bare_face": "each element's outermost atom lies at a depth of 0.0 Å for Sn and 1.2 Å for O", "hse06_gap_eV": 0.24, "r2scan_rvv10_gap_without_spin_orbit_coupling_eV": -0.01, "spin_orbit_coupling_included": true, "bare_ionisation_energy_eV": 4.38, "bare_electron_affinity_eV": 4.14}, "film": {"formula": "MgAs4", "space_group": "P4_12_12", "lattice_lengths_A": [5.401, 5.401, 15.846], "face": "(100)", "cells_in_the_ending": 1, "outer_planes_before_relaxing": "Mg, As at 1.1 Å, As at 1.5 Å, As at 2.0 Å (the cut goes through a plane of As₂, and leaves it partly filled, with As)", "on_the_relaxed_bare_face": "each element's outermost atom lies at a depth of 0.0 Å for As and 0.1 Å for Mg", "note": "The lattice lengths are the unstrained crystal's, and the bare levels the strained film's.", "hse06_gap_eV": 1.4, "r2scan_rvv10_gap_without_spin_orbit_coupling_eV": 1.08, "spin_orbit_coupling_included": true, "bare_ionisation_energy_eV": 5.13, "bare_electron_affinity_eV": 3.73}, "fit": "1 cell of MgAs₄(100) on 6 of SnO(001), with [010] along [110], in 86.5 Å² and 210 atoms; the film is strained by +1.7% and −0.6% in the plane and −0.3% along its normal", "values": {"valence_offset_eV": -0.31, "conduction_offset_eV": 0.85, "work_of_separation_J_per_m2": 0.26, "shortest_distance_across_A": 2.91, "interface_dipole_eV": 0.45, "alignment": "straddling (type I), with the lower conduction edge in SnO and the higher valence edge in SnO"}, "standard_errors": {"work_of_separation_J_per_m2": 0.01, "valence_offset_eV": 0.07, "conduction_offset_eV": 0.07, "interface_dipole_eV": 0.06, "shortest_distance_across_A": 0.06}, "definitions": {"valence_offset_eV": "The film's valence edge less the substrate's.", "conduction_offset_eV": "The film's conduction edge less the substrate's.", "work_of_separation_J_per_m2": "The energy to part the interface into two relaxed slabs, with the film still strained.", "shortest_distance_across_A": "The shortest distance between an atom of the substrate and one of the film.", "interface_dipole_eV": "How far joining raises the film's levels against the substrate's, from where a common vacuum level puts them.", "standard_errors": "Rough allowances for tied endings, a field in a slab, charge in r²SCAN's bands or a semimetal's gap on the k-mesh. They aren't statistical, and leave out the method's own error."}, "search": ["the learned potential PET-MAD, with D3's dispersion, relaxed 32 placings of 2 pairs of endings, and has a work of separation of 0.26 J/m² for this one", "SnO ends, before relaxing and in one cell of its face, in Sn, O₂ at 1.2 Å, Sn at 2.3 Å", "MgAs₄ ends, before relaxing and in one cell of its face, in Mg, As at 1.1 Å, As at 1.5 Å, As at 2.0 Å (the cut goes through a plane of As₂, and leaves it partly filled, with As)", "MgAs₄ is chiral, and the search may have laid it in either hand"], "other_endings": ["in the same DFT with MgAs₄ ending in Mg, As at 0.9 Å, As₂ at 1.5 Å, As at 2.0 Å (the cut goes through a plane of As₃, and leaves it partly filled, with As), which ranks 0.05 J/m² behind: valence offset −0.17 eV, conduction offset +0.99 eV, dipole +0.33 eV and work of separation 0.25 J/m², with a bare ionisation energy of 4.89 eV for MgAs₄ and Mg–Sn nearest across (its joined cell's furthest atom, of Mg, moved 1.19 Å)", "another pair of endings ties with the first, in this ranking or in the potential's alone, so its values could have come first"], "bonding": "shortest distance across 2.91 Å (Mg–Sn, the film's atom first); contacts within 1.17 times their covalent radii and 0.7 Å of both atoms' shortest: Mg–Sn 1.2 per nm² at 2.91 Å", "structure": {"cell_A": [[3.797, 3.797, 0.0], [-11.392, 11.392, 0.0], [0.0, 0.0, 64.0]], "symbols": "Sn O O Sn Sn O O Sn Sn O O Sn Sn O O Sn Sn O O Sn Sn O O Sn Sn O O Sn Sn O O Sn Sn O O Sn Sn O O Sn Sn O O Sn Sn O O Sn Sn O O Sn Sn O O Sn Sn O O Sn Sn O O Sn Sn O O Sn Sn O O Sn Sn O O Sn Sn O O Sn Sn O O Sn Sn O O Sn Sn O O Sn Sn O O Sn Sn O O Sn Sn O O Sn Sn O O Sn Sn O O Sn Sn O O Sn Sn O O Sn Mg As As As As Mg As As As As As As As As Mg Mg As As As As As As As As Mg Mg As As As As As As As As Mg Mg As As As As As As As As Mg Mg As As As As As As As As Mg Mg As As As As As As As As Mg Mg As As As As As As As As Mg Mg As As As As As As As As Mg As As As As Mg", "substrate_atoms": 120, "positions_from_the_learned_potential_A": [[-7.6, 9.5, 7.18], [-3.8, 11.4, 8.34], [-5.7, 9.5, 8.34], [-5.7, 7.6, 9.5], [-7.59, 9.49, 12.09], [-7.59, 7.59, 13.24], [-5.7, 9.49, 13.24], [-5.7, 7.59, 14.39], [-7.59, 9.49, 16.86], [-7.59, 7.59, 18.01], [-5.7, 9.49, 18.01], [-5.7, 7.59, 19.16], [-7.59, 9.49, 21.63], [-7.59, 7.59, 22.78], [-5.7, 9.49, 22.78], [-5.7, 7.59, 23.93], [-7.51, 9.46, 26.56], [-3.8, 11.4, 27.8], [-5.7, 9.49, 27.81], [-5.71, 7.62, 29.02], [-7.6, 13.29, 7.18], [-7.6, 11.4, 8.34], [-5.7, 13.29, 8.34], [-5.7, 11.4, 9.5], [-7.59, 13.29, 12.09], [-7.59, 11.39, 13.24], [-5.7, 13.29, 13.24], [-5.7, 11.39, 14.39], [-7.59, 13.29, 16.86], [-7.59, 11.39, 18.01], [-5.7, 13.29, 18.01], [-5.7, 11.39, 19.16], [-7.59, 13.29, 21.63], [-7.59, 11.39, 22.78], [-5.7, 13.29, 22.78], [-5.7, 11.39, 23.93], [-7.56, 13.31, 26.43], [-7.52, 11.45, 27.58], [-9.43, 9.57, 27.65], [-5.71, 11.45, 28.9], [-3.8, 5.7, 7.18], [-0.01, 7.6, 8.34], [-1.9, 5.7, 8.34], [-1.9, 3.8, 9.5], [-3.8, 5.7, 12.09], [-3.8, 3.8, 13.24], [-1.9, 5.7, 13.24], [-1.9, 3.8, 14.39], [-3.8, 5.7, 16.86], [-3.8, 3.8, 18.01], [-1.9, 5.7, 18.01], [-1.9, 3.8, 19.16], [-3.8, 5.7, 21.63], [-3.8, 3.8, 22.78], [-1.9, 5.7, 22.78], [-1.9, 3.8, 23.93], [-3.77, 5.71, 26.72], [-3.77, 3.81, 27.84], [-1.87, 5.72, 27.88], [-1.9, 3.75, 29.04], [-3.8, 9.5, 7.18], [-3.8, 7.6, 8.34], [-1.9, 9.5, 8.34], [-1.9, 7.6, 9.5], [-3.8, 9.49, 12.09], [-3.8, 7.59, 13.24], [-5.7, 5.7, 13.24], [-1.9, 7.59, 14.39], [-3.8, 9.49, 16.86], [-3.8, 7.59, 18.01], [-5.7, 5.7, 18.01], [-1.9, 7.59, 19.16], [-3.8, 9.49, 21.63], [-3.8, 7.59, 22.78], [-5.7, 5.7, 22.78], [-1.9, 7.59, 23.93], [-3.77, 9.48, 26.69], [-3.78, 7.61, 27.89], [-5.68, 5.71, 27.85], [-1.87, 7.61, 29.03], [-0.0, 1.9, 7.18], [3.79, 3.8, 8.34], [1.89, 1.9, 8.34], [-9.5, 11.4, 9.5], [-0.0, 1.9, 12.09], [0.0, 0.0, 13.24], [1.9, 1.9, 13.24], [-9.49, 11.39, 14.39], [-0.0, 1.9, 16.86], [0.0, 0.0, 18.01], [1.9, 1.9, 18.01], [-9.49, 11.39, 19.16], [-0.0, 1.9, 21.63], [0.0, 0.0, 22.78], [1.9, 1.9, 22.78], [-9.49, 11.39, 23.93], [-0.14, 1.9, 26.57], [-7.62, 15.16, 27.68], [-9.52, 13.25, 27.43], [-9.45, 11.45, 28.64], [-0.0, 5.7, 7.18], [-0.01, 3.8, 8.34], [1.89, 5.7, 8.34], [1.89, 3.8, 9.5], [0.0, 5.7, 12.09], [-0.0, 3.8, 13.24], [-1.9, 1.9, 13.24], [1.9, 3.8, 14.39], [0.0, 5.7, 16.86], [-0.0, 3.8, 18.01], [-1.9, 1.9, 18.01], [1.9, 3.8, 19.16], [0.0, 5.7, 21.63], [-0.0, 3.8, 22.78], [-1.9, 1.9, 22.78], [1.9, 3.8, 23.93], [-0.03, 5.68, 26.72], [-0.09, 3.7, 27.8], [1.81, 5.59, 27.93], [1.91, 3.65, 28.89], [-3.74, 11.02, 56.75], [-3.29, 8.48, 56.82], [-6.14, 12.0, 56.33], [-5.43, 8.46, 55.77], [-9.59, 10.37, 55.25], [-1.69, 8.18, 54.73], [-5.81, 10.53, 54.43], [-5.64, 6.88, 53.94], [-7.73, 14.18, 53.78], [-3.09, 3.68, 53.68], [-7.98, 10.16, 53.42], [-3.49, 7.22, 52.99], [0.21, 1.17, 53.04], [0.3, 5.3, 52.64], [-3.96, 11.44, 52.46], [-8.65, 12.33, 51.92], [-3.36, 5.12, 51.75], [-3.58, 8.94, 51.29], [-1.41, 1.42, 51.25], [-6.14, 12.04, 50.96], [-1.2, 5.57, 50.71], [-5.79, 8.45, 50.48], [1.92, 3.03, 50.31], [-9.56, 10.37, 49.9], [-1.5, 8.12, 49.78], [-0.55, 3.38, 49.21], [-5.89, 10.51, 49.1], [-5.67, 6.81, 48.68], [-7.83, 14.28, 48.52], [-3.1, 3.68, 48.28], [-8.05, 10.13, 48.02], [-3.46, 7.25, 47.79], [0.22, 1.29, 47.62], [0.31, 5.33, 47.21], [-3.95, 11.38, 47.09], [-8.69, 12.33, 46.52], [-3.35, 5.2, 46.4], [-3.58, 8.89, 45.99], [-1.42, 1.42, 45.83], [-6.15, 12.03, 45.59], [-1.2, 5.57, 45.33], [-5.79, 8.45, 45.09], [1.92, 3.03, 44.93], [-9.56, 10.37, 44.51], [-1.5, 8.12, 44.39], [-0.55, 3.38, 43.83], [-5.89, 10.51, 43.72], [-5.67, 6.81, 43.29], [-7.83, 14.28, 43.14], [-3.1, 3.68, 42.9], [-8.05, 10.13, 42.64], [-3.46, 7.25, 42.4], [0.22, 1.29, 42.24], [0.31, 5.33, 41.82], [-3.95, 11.38, 41.7], [-8.69, 12.33, 41.13], [-3.35, 5.2, 41.02], [-3.58, 8.89, 40.6], [-1.42, 1.42, 40.44], [-6.15, 12.03, 40.2], [-1.2, 5.57, 39.94], [-5.79, 8.45, 39.71], [1.92, 3.03, 39.54], [-9.56, 10.37, 39.13], [-1.5, 8.12, 39.01], [-0.55, 3.38, 38.44], [-5.89, 10.51, 38.33], [-5.67, 6.81, 37.91], [-7.83, 14.28, 37.75], [-3.12, 3.71, 37.49], [-8.03, 10.14, 37.27], [-3.48, 7.28, 36.97], [0.25, 1.3, 36.93], [0.22, 5.34, 36.48], [-3.95, 11.43, 36.3], [-8.63, 12.3, 35.75], [-3.39, 5.21, 35.57], [-3.73, 8.9, 35.19], [2.33, 5.2, 35.25], [-6.12, 12.08, 34.79], [-1.21, 5.64, 34.54], [-5.9, 8.52, 34.42], [2.0, 3.04, 34.31], [-9.55, 10.45, 33.79], [-0.51, 3.25, 33.54], [-5.89, 10.48, 32.97], [-7.85, 14.63, 32.46], [-8.06, 10.21, 31.91], [-0.31, 1.62, 31.49], [-9.12, 12.6, 31.28]], "relaxed_positions_A": [[-7.6, 9.5, 7.18], [-3.8, 11.4, 8.34], [-5.7, 9.5, 8.34], [-5.7, 7.6, 9.5], [-7.59, 9.49, 12.09], [-7.59, 7.59, 13.24], [-5.7, 9.49, 13.24], [-5.7, 7.59, 14.39], [-7.59, 9.49, 16.86], [-7.59, 7.59, 18.01], [-5.7, 9.49, 18.01], [-5.7, 7.59, 19.16], [-7.59, 9.49, 21.63], [-7.59, 7.59, 22.78], [-5.7, 9.49, 22.78], [-5.7, 7.59, 23.93], [-7.51, 9.46, 26.39], [-3.82, 11.37, 27.58], [-5.71, 9.47, 27.62], [-5.71, 7.59, 28.79], [-7.6, 13.29, 7.18], [-7.6, 11.4, 8.34], [-5.7, 13.29, 8.34], [-5.7, 11.4, 9.5], [-7.59, 13.29, 12.09], [-7.59, 11.39, 13.24], [-5.7, 13.29, 13.24], [-5.7, 11.39, 14.39], [-7.59, 13.29, 16.86], [-7.59, 11.39, 18.01], [-5.7, 13.29, 18.01], [-5.7, 11.39, 19.16], [-7.59, 13.29, 21.63], [-7.59, 11.39, 22.78], [-5.7, 13.29, 22.78], [-5.7, 11.39, 23.93], [-7.54, 13.34, 26.31], [-7.49, 11.46, 27.42], [-9.39, 9.58, 27.52], [-5.7, 11.44, 28.71], [-3.8, 5.7, 7.18], [-0.01, 7.6, 8.34], [-1.9, 5.7, 8.34], [-1.9, 3.8, 9.5], [-3.8, 5.7, 12.09], [-3.8, 3.8, 13.24], [-1.9, 5.7, 13.24], [-1.9, 3.8, 14.39], [-3.8, 5.7, 16.86], [-3.8, 3.8, 18.01], [-1.9, 5.7, 18.01], [-1.9, 3.8, 19.16], [-3.8, 5.7, 21.63], [-3.8, 3.8, 22.78], [-1.9, 5.7, 22.78], [-1.9, 3.8, 23.93], [-3.76, 5.7, 26.49], [-3.74, 3.82, 27.64], [-1.86, 5.74, 27.65], [-1.87, 3.77, 28.84], [-3.8, 9.5, 7.18], [-3.8, 7.6, 8.34], [-1.9, 9.5, 8.34], [-1.9, 7.6, 9.5], [-3.8, 9.49, 12.09], [-3.8, 7.59, 13.24], [-5.7, 5.7, 13.24], [-1.9, 7.59, 14.39], [-3.8, 9.49, 16.86], [-3.8, 7.59, 18.01], [-5.7, 5.7, 18.01], [-1.9, 7.59, 19.16], [-3.8, 9.49, 21.63], [-3.8, 7.59, 22.78], [-5.7, 5.7, 22.78], [-1.9, 7.59, 23.93], [-3.78, 9.46, 26.48], [-3.79, 7.59, 27.66], [-5.68, 5.69, 27.61], [-1.87, 7.61, 28.8], [-0.0, 1.9, 7.18], [3.79, 3.8, 8.34], [1.89, 1.9, 8.34], [-9.5, 11.4, 9.5], [0.0, 1.9, 12.09], [0.0, 0.0, 13.24], [1.9, 1.9, 13.24], [-9.49, 11.39, 14.39], [0.0, 1.9, 16.86], [0.0, 0.0, 18.01], [1.9, 1.9, 18.01], [-9.49, 11.39, 19.16], [0.0, 1.9, 21.63], [0.0, 0.0, 22.78], [1.9, 1.9, 22.78], [-9.49, 11.39, 23.93], [-0.09, 1.91, 26.42], [-7.6, 15.18, 27.57], [-9.49, 13.26, 27.29], [-9.43, 11.47, 28.5], [-0.0, 5.7, 7.18], [-0.01, 3.8, 8.34], [1.89, 5.7, 8.34], [1.89, 3.8, 9.5], [0.0, 5.7, 12.09], [0.0, 3.8, 13.24], [-1.9, 1.9, 13.24], [1.9, 3.8, 14.39], [0.0, 5.7, 16.86], [0.0, 3.8, 18.01], [-1.9, 1.9, 18.01], [1.9, 3.8, 19.16], [0.0, 5.7, 21.63], [0.0, 3.8, 22.78], [-1.9, 1.9, 22.78], [1.9, 3.8, 23.93], [0.0, 5.68, 26.52], [-0.06, 3.72, 27.61], [1.84, 5.62, 27.75], [1.95, 3.71, 28.78], [-3.8, 11.01, 56.7], [-3.35, 8.46, 56.77], [-6.2, 11.98, 56.28], [-5.49, 8.44, 55.72], [-9.65, 10.36, 55.2], [-1.75, 8.17, 54.68], [-5.87, 10.52, 54.38], [-5.7, 6.87, 53.89], [-7.79, 14.17, 53.73], [-3.15, 3.66, 53.63], [-8.04, 10.14, 53.37], [-3.55, 7.21, 52.94], [0.15, 1.16, 52.99], [0.24, 5.29, 52.59], [-4.02, 11.43, 52.41], [-8.71, 12.32, 51.87], [-3.42, 5.1, 51.7], [-3.64, 8.92, 51.24], [-1.47, 1.41, 51.2], [-6.2, 12.02, 50.91], [-1.26, 5.56, 50.66], [-5.85, 8.44, 50.43], [1.86, 3.01, 50.26], [-9.62, 10.36, 49.85], [-1.56, 8.11, 49.73], [-0.61, 3.36, 49.16], [-5.95, 10.5, 49.05], [-5.73, 6.8, 48.63], [-7.88, 14.27, 48.47], [-3.16, 3.67, 48.23], [-8.11, 10.12, 47.97], [-3.52, 7.24, 47.73], [0.16, 1.27, 47.57], [0.25, 5.32, 47.16], [-4.01, 11.37, 47.04], [-8.75, 12.32, 46.47], [-3.41, 5.18, 46.35], [-3.64, 8.88, 45.94], [-1.48, 1.41, 45.78], [-6.21, 12.01, 45.54], [-1.26, 5.56, 45.28], [-5.85, 8.44, 45.04], [1.86, 3.01, 44.88], [-9.62, 10.36, 44.46], [-1.56, 8.11, 44.34], [-0.61, 3.36, 43.78], [-5.95, 10.5, 43.67], [-5.73, 6.8, 43.24], [-7.88, 14.27, 43.09], [-3.16, 3.67, 42.85], [-8.11, 10.12, 42.59], [-3.52, 7.24, 42.35], [0.16, 1.27, 42.19], [0.25, 5.32, 41.77], [-4.01, 11.37, 41.65], [-8.75, 12.32, 41.08], [-3.41, 5.18, 40.97], [-3.64, 8.88, 40.55], [-1.48, 1.41, 40.39], [-6.21, 12.01, 40.15], [-1.26, 5.56, 39.89], [-5.85, 8.44, 39.66], [1.86, 3.01, 39.49], [-9.62, 10.36, 39.08], [-1.56, 8.11, 38.96], [-0.61, 3.36, 38.39], [-5.95, 10.5, 38.28], [-5.73, 6.8, 37.86], [-7.88, 14.27, 37.7], [-3.17, 3.69, 37.41], [-8.1, 10.14, 37.21], [-3.51, 7.2, 36.92], [0.18, 1.29, 36.85], [0.17, 5.32, 36.38], [-4.05, 11.41, 36.29], [-8.7, 12.32, 35.71], [-3.43, 5.17, 35.48], [-3.61, 8.76, 35.01], [2.29, 5.19, 35.14], [-6.17, 12.1, 34.75], [-1.26, 5.65, 34.42], [-5.87, 8.77, 34.59], [1.94, 3.03, 34.19], [-9.59, 10.47, 33.68], [-0.57, 3.23, 33.38], [-5.9, 10.55, 32.89], [-7.89, 14.6, 32.34], [-8.08, 10.15, 31.84], [-0.34, 1.59, 31.31], [-9.13, 12.53, 31.2]], "largest_force_eV_per_A": 0.122}, "notes_on_the_results": {"warnings": ["r²SCAN all but closes SnO's gap, so its edges are less sure.", "Alone, the slab of MgAs₄ has states deep in its gap, as a face that isn't fully reconstructed does. Its bare levels, the dipole and the work may therefore be far from a real surface's, and so may the line-up where the crystals hardly bond."]}, "run_times": ["structure search with the learned potential PET-MAD and D3 (210 atoms): 704 s on 16 vCPUs (AMD EPYC).", "r²SCAN+rVV10 potentials and edges of a bulk crystal in our DFT code, 2 runs (4 to 20 atoms): 7 to 9 s each on 16 vCPUs (AMD EPYC, Intel Xeon).", "HSE06 band edges of a bulk crystal in our DFT code, 2 runs (4 to 20 atoms): 8 to 27 s each on 16 vCPUs (AMD EPYC).", "r²SCAN+rVV10 relaxation of a slab in our DFT code, 5 runs (90 to 210 atoms): 166 to 2,808 s each on 16 vCPUs (AMD EPYC).", "r²SCAN+rVV10 single point of a slab in our DFT code, 5 runs (90 to 210 atoms): 89 to 675 s each on 16 vCPUs (AMD EPYC)."]}